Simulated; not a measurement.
{"property": "how strain changes a point defect's energies", "host": "germanium", "formula": "Ge", "defect": "an interstitial Zn", "symbol": "Zn_i", "method": "Plane-wave PAW DFT, in a supercell of 256 sites with one k-point away from Γ, Gaussian smearing of 0.01 eV and no symmetry, at 0 K and without vibrations, dispersion or spin–orbit coupling. Each charge starts from its own lowest site, structure and spin, which a search of many sites, rebonded shapes and random moves had found in r²SCAN and HSE06, without strain. HSE06 relaxed the atoms to 0.005 eV/Å without strain, and to 0.01 at each strain of the series. DD-r²SCAN and r²SCAN each moved the atoms again, without strain. Each method has its own lattice and elastic constants, and its cutoff's middle is 390 eV in HSE06, 450 eV in DD-r²SCAN and 450 eV in r²SCAN. DD-r²SCAN is a dielectric-dependent global hybrid on r²SCAN, whose 5.8% of exact exchange is the inverse of r²SCAN's optical permittivity. Each relaxed cell was searched for lower electronic states, with an open shell's net spin held. A strained one starts from the unstrained structure and magnetic order, so another form may come lower under strain. Dipoles come from the stress less the perfect supercell's, averaged over the defect's own symmetry. Charged formation energies have Kumagai and Oba's correction, with r²SCAN's static permittivity and its slope in the strain. Their dipoles take the band edge's own slope, in place of the program's estimated offset.", "known_error": "Against measurements, and as a share of their mean size, HSE06 missed the volumes of 12 dopants in Si, Ge, GaAs and diamond by 20% on average, the pressure shifts of 16 levels in Si, Ge, GaAs and InP by 19%, and the traceless dipoles of 6 defects in Si and diamond by 26%, with every clear sign right. Most of those levels' shifts are largely the band's own. No other host was checked, and so no oxide or nitride.", "definitions": "Strain and stress are positive in tension. The conventional cell's a lies along x and its b in the plane of x and y, and tensors are listed as xx, yy, zz, yz, xz and xy. The elastic dipole is minus the formation energy's slope in the strain, with the atoms' chemical potentials fixed. The relaxation volume is that energy's slope in the pressure, where 1 Å³ is 6.24 meV/GPa. It's the crystal's change of volume at a fixed number of sites. An atom's listed neighbours are only its nearest, and may leave out bonds that are over about a tenth longer. A charged defect's values depend on where its electrons go, and have the Fermi level tied to the valence band's top unless they name the conduction band. Where a strain splits either edge, dipoles and slopes take its mean, while the series takes the highest valence state and the lowest conduction one. Germanium's gap and conduction edge are taken at L, as in the real crystal, though a method can put Γ lower. Under biaxial strain the crystal is a film on the named plane with a free face, and under uniaxial stress a bar along the named direction with free sides, both by linear elasticity.", "notes": ["In this host relaxation volumes, and the slopes that follow from them, depend on the supercell's size. In r²SCAN a larger supercell changed 9 of 13 tested states' relaxation volumes in this host by 12 to 36%.", "By the search it can also take the charge 0, at which it wasn't strained."], "host_crystal": {"space_group": "Fd-3m", "a_b_c_Å": {"HSE06": [5.686, 5.686, 5.686], "DD-r²SCAN": [5.667, 5.667, 5.667], "r²SCAN": [5.676, 5.676, 5.676]}, "volume_per_atom_Å3": {"HSE06": 22.98, "DD-r²SCAN": 22.75, "r²SCAN": 22.86}, "bulk_modulus_GPa": {"HSE06": 72, "DD-r²SCAN": 74, "r²SCAN": 72}, "elastic_constants_in_HSE06_GPa": {"C11": 128, "C12": 44, "C44": 68}, "band_gap_eV": {"HSE06": 0.74, "DD-r²SCAN": 0.67, "r²SCAN": 0.43}, "gap_under_pressure_meV_per_GPa": {"HSE06": 50.6, "DD-r²SCAN": 48.3, "r²SCAN": 46.5}, "dipole_to_add_per_unit_charge_for_the_conduction_band_in_HSE06_eV": [3.7, 3.7, 3.7, 0.0, 0.0, 0.0]}, "states": [{"charge": 2, "net_spin_μB": 0, "structure_in_HSE06": {"point_group_within_0.04_Å": "-43m", "in_words": "One Zn lies between the sites, with 4 Ge at 2.57 Å and 6 Ge at 2.90 Å.", "nearest_atoms_Å": ["Zn 0.00 0.00 0.00", "Ge -1.48 1.49 1.49", "Ge 1.49 -1.49 1.49", "Ge -1.48 -1.49 -1.48", "Ge 1.49 1.49 -1.48", "Ge -2.90 0.00 0.00", "Ge 0.00 -2.90 0.00", "Ge 2.90 0.00 0.00", "Ge 0.00 2.90 0.00", "Ge 0.00 0.00 2.90", "Ge 0.00 0.00 -2.90"]}, "Bader_charges_and_volumes_in_HSE06": "Zn +0.62 e and 13.2 Å³", "elastic_dipole_eV": {"HSE06": [7.6, 7.6, 7.6, 0.0, 0.0, 0.0], "DD-r²SCAN": [7.8, 7.8, 7.8, 0.0, 0.0, 0.0], "r²SCAN": [7.8, 7.8, 7.8, 0.0, 0.0, 0.0]}, "relaxation_volume_Å3": {"HSE06": 17.0, "DD-r²SCAN": 16.9, "r²SCAN": 17.4}, "relaxation_volume_with_the_Fermi_level_at_the_conduction_band_Å3": {"HSE06": 33.2, "DD-r²SCAN": 32.4, "r²SCAN": 32.3}, "slopes_of_the_formation_energy": {"meV_per_%_of_biaxial_strain": {"(0 0 1)": {"HSE06": -100, "DD-r²SCAN": -101, "r²SCAN": -101}}, "meV_per_%_of_strain_under_uniaxial_stress": {"[1 1 0]": {"HSE06": -49, "DD-r²SCAN": -50, "r²SCAN": -50}}}}, {"charge": 1, "net_spin_μB": 1, "structure_in_HSE06": {"point_group_within_0.04_Å": "-43m", "in_words": "One Zn lies between the sites, with 4 Ge at 2.58 Å and 6 Ge at 2.88 to 2.89 Å. The largest moments, in μB, are 0.20 on Zn.", "nearest_atoms_Å": ["Zn 0.00 0.00 0.00", "Ge -1.49 1.49 1.49", "Ge 1.49 -1.49 1.49", "Ge -1.49 -1.49 -1.49", "Ge 1.49 1.49 -1.49", "Ge -2.89 0.00 0.00", "Ge 0.00 -2.88 0.00", "Ge 2.89 0.00 0.00", "Ge 0.00 2.89 0.00", "Ge 0.00 0.00 2.88", "Ge 0.00 0.00 -2.89"]}, "Bader_charges_and_volumes_in_HSE06": "Zn +0.40 e and 14.1 Å³", "elastic_dipole_eV": {"HSE06": [8.0, 8.0, 8.0, 0.0, 0.0, 0.0], "DD-r²SCAN": [8.0, 8.0, 8.0, 0.0, 0.0, 0.0], "r²SCAN": [8.0, 8.0, 8.0, 0.0, 0.0, 0.0]}, "relaxation_volume_Å3": {"HSE06": 17.7, "DD-r²SCAN": 17.4, "r²SCAN": 17.8}, "relaxation_volume_with_the_Fermi_level_at_the_conduction_band_Å3": {"HSE06": 25.8, "DD-r²SCAN": 25.2, "r²SCAN": 25.2}, "slopes_of_the_formation_energy": {"meV_per_%_of_biaxial_strain": {"(0 0 1)": {"HSE06": -104, "DD-r²SCAN": -104, "r²SCAN": -104}}, "meV_per_%_of_strain_under_uniaxial_stress": {"[1 1 0]": {"HSE06": -51, "DD-r²SCAN": -51, "r²SCAN": -51}}}}], "levels": [{"transition": "(+2/+1)", "notes": ["In DD-r²SCAN and r²SCAN it lies outside the gap."], "above_the_valence_band_eV": {"HSE06": 0.05, "DD-r²SCAN": -0.04, "r²SCAN": -0.17}, "growth_of_its_distance_from_the_valence_band_meV_per_GPa": {"HSE06": 5, "DD-r²SCAN": 3, "r²SCAN": 3}, "growth_of_its_distance_from_the_conduction_band_meV_per_GPa": {"HSE06": 46, "DD-r²SCAN": 45, "r²SCAN": 44}}], "agreement_of_the_methods": "Each of the defect's volumes and slopes has 3 methods. Of the 10 that aren't close to zero, they agree on every sign, and their range is a median 2% of the largest size. They agree on the order of the charges' volumes.", "series_in_HSE06": {"hydrostatic_pressure": {"volume_change_%": [-1.5, 0.0, 1.5], "pressure_GPa": [1.13, 0.0, -1.04], "band_gap_eV": [0.796, 0.74, 0.686], "charge_+2": {"change_in_formation_energy_meV": [115, 0, -110], "the_same_at_the_conduction_band_meV": [226, 0, -219], "mean_distance_from_Zn_to_its_4_nearest_Ge_Å": [2.562, 2.572, 2.581]}, "charge_+1": {"change_in_formation_energy_meV": [121, 0, -117], "the_same_at_the_conduction_band_meV": [176, 0, -171], "mean_distance_from_Zn_to_its_4_nearest_Ge_Å": [2.567, 2.576, 2.585]}, "(+2/+1)_above_the_valence_band_eV": [0.059, 0.054, 0.047]}, "biaxial_strain_on_(0 0 1)": {"strain_%": [-2.0, -1.0, 0.0, 1.0, 2.0], "stress_GPa": [-3.05, -1.47, 0.0, 1.36, 2.62], "volume_change_per_unit_strain": 1.3, "band_gap_eV": [0.715, 0.735, 0.74, 0.598, 0.45], "rise_of_the_valence_top_beyond_its_mean_slope_meV": [101, 48, 0, 91, 179], "what_spin–orbit_coupling_would_add_to_that_rise_meV": [1, 0, 0, -35, -54], "charge_+2": {"change_in_formation_energy_meV": [396, 194, 0, 82, 157], "the_same_at_the_conduction_band_meV": [345, 183, 0, -202, -424], "mean_distance_from_Zn_to_its_4_nearest_Ge_Å": [2.556, 2.564, 2.572, 2.58, 2.589]}, "charge_+1": {"change_in_formation_energy_meV": [298, 149, 0, -15, -38], "the_same_at_the_conduction_band_meV": [273, 144, 0, -157, -328], "mean_distance_from_Zn_to_its_4_nearest_Ge_Å": [2.56, 2.568, 2.576, 2.584, 2.593]}, "(+2/+1)_above_the_valence_band_eV": [-0.044, 0.009, 0.054, -0.044, -0.141], "notes": ["At -2%, +1% and +2%, (+2/+1) lies in the valence band, so the charge +2 isn't stable in the gap there, though the supercell holds it."]}, "uniaxial_stress_along_[1 1 0]": {"strain_%": [-1.0, 0.0, 1.0], "stress_GPa": [-1.42, 0.0, 1.35], "volume_change_per_unit_strain": 0.64, "band_gap_eV": [0.639, 0.74, 0.616], "rise_of_the_valence_top_beyond_its_mean_slope_meV": [68, 0, 44], "what_spin–orbit_coupling_would_add_to_that_rise_meV": [-27, 0, -12], "charge_+2": {"change_in_formation_energy_meV": [183, 0, 38], "the_same_at_the_conduction_band_meV": [-20, 0, -211], "mean_distance_from_Zn_to_its_4_nearest_Ge_Å": [2.568, 2.572, 2.576]}, "charge_+1": {"change_in_formation_energy_meV": [116, 0, -10], "the_same_at_the_conduction_band_meV": [15, 0, -134], "mean_distance_from_Zn_to_its_4_nearest_Ge_Å": [2.572, 2.576, 2.58]}, "(+2/+1)_above_the_valence_band_eV": [-0.013, 0.054, 0.006], "notes": ["At -1%, (+2/+1) lies in the valence band, so the charge +2 isn't stable in the gap there, though the supercell holds it."]}}, "run_times": ["HSE06 relaxation and search for lower states of the perfect supercell, in the DFT code (256 atoms): 84 s on one H200.", "HSE06 relaxation and search for lower states, in the DFT code, 2 runs (257 atoms): 80 to 82 s each on one H200.", "HSE06 relaxations and searches for lower states under strain of the perfect supercell, in the DFT code, 3 runs (256 atoms): 146 to 266 s each on one H200.", "HSE06 relaxations and searches for lower states under strain, in the DFT code, 2 runs (257 atoms): 573 to 610 s each on one H200.", "DD-r²SCAN relaxation and search for lower states of the perfect supercell, in the DFT code (256 atoms): 108 s on one H200.", "DD-r²SCAN relaxation and search for lower states, in the DFT code, 2 runs (257 atoms): 92 to 109 s each on one H200.", "r²SCAN relaxation and search for lower states of the perfect supercell, in the DFT code (256 atoms): 252 s on 32 vCPUs (AMD EPYC).", "r²SCAN relaxation and search for lower states, in the DFT code, 2 runs (257 atoms): 337 to 355 s each on 32 vCPUs (AMD EPYC, Intel Xeon)."]}